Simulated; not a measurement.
{"formula": "CuCmOTe", "space_group": "P4/nmm", "property": "orbital make-up of the electronic states", "method": {"name": "r²SCAN, with Löwdin's projections of the states", "program": "our DFT code", "known_error": "In our tests on 61 crystals, our DFT code and VASP agreed within 0.05 eV on a centre and 1 point on a share nine times in ten, but another choice of orbitals often changes a share by 10 to 60% of itself, and typically moves a centre by 0.1 eV, or by 0.3 for an early metal's d and 0.7 for a metal's p."}, "notes": ["Our DFT code projects the states on free atoms' orbitals, made orthogonal by Löwdin's method, and our own script averages over energy, so counts and shares are approximate.", "A shell's centre is the mean energy of the middle 80% of its filled states, over all its element's atoms, and its marks are the means around their 10% and 90% points. Its count includes its share of the bonds, so a formally empty shell has one too.", "What a shell has below the lowest energy that is counted, as in the 2s bands of N, O and F, is left out, so its count can be short.", "Energies are from the valence-band top, and states are counted down to −12 eV, or −17 for Te 5s. A shell may have gaps between its marks, so its centre is a mean and needn't be a level. Weight in a distant band can pull a mark far out, and the centre too.", "In reality the 5f states of Cm are much changed by spin–orbit coupling and by correlation, which are left out, so their figures are only a rough guide.", "The shares of the highest filled and the lowest empty state are means over any states that are degenerate with them. Those within 0.3 eV can differ, since a flatter band nearby can outweigh that state.", "The rest of the states lies in shells that aren't named, such as most elements' outer s, or in no orbital, as between the atoms. Most metals' empty p shells aren't projected on, so their neighbours' counts and shares take in part of that weight.", "The d shell of Cm is wide enough to take in part of the neighbours' states, so its weight in the filled states can be too high.", "These states are calculated without spin–orbit coupling, which would split Te 5p.", "The remaining notes are on the crystal's structure and ground state.", "Nearly all the compounds of Cm from which the hull is built are copies of like elements' compounds, so a missing competing phase is likelier than usual.", "The gap in r²SCAN is typically 20 to 30% too narrow, by our tests.", "With spin–orbit coupling a gap in r²SCAN is usually too narrow, so it needn't be nearer the real one than the gap without.", "r²SCAN can choose the wrong magnetic order, or give one to a crystal that really has none."], "values": {"filled_shells": {"Cu 3d": {"electrons_per_atom": 9.8, "centre_eV": -2.53, "lower_mark_eV": -3.8, "upper_mark_eV": -1.3}, "Cm 6d": {"electrons_per_atom": 1.4, "centre_eV": -4.63, "lower_mark_eV": -7.5, "upper_mark_eV": -1.8}, "Cm 5f": {"electrons_per_atom": 7.1, "centre_eV": -3.14, "lower_mark_eV": -4.4, "upper_mark_eV": -2.5}, "O 2p": {"electrons_per_atom": 4.8, "centre_eV": -4.65, "lower_mark_eV": -5.8, "upper_mark_eV": -2.6}, "Te 5s": {"electrons_per_atom": 1.7, "centre_eV": -11.91, "lower_mark_eV": -12.4, "upper_mark_eV": -8.8}, "Te 5p": {"electrons_per_atom": 4.7, "centre_eV": -3.43, "lower_mark_eV": -5.6, "upper_mark_eV": -0.8}}, "shares_within_0.3_eV_of_the_valence_band_top_percent": {"Te 5p": 57, "Cu 3d": 29, "Cm 6d": 6, "Cm 5f": 3, "O 2p": 2, "the rest": 2}, "shares_within_0.3_eV_of_the_conduction_band_bottom_percent": {"Cm 5f": 69, "Cm 6d": 14, "Te 5p": 1, "Te 5s": 1, "Cu 3d": 1, "O 2p": 1, "the rest": 12}, "shares_of_the_highest_filled_state_percent": {"Te 5p": 60, "Cu 3d": 28, "Cm 6d": 5, "O 2p": 4, "Cm 5f": 1, "the rest": 1}, "shares_of_the_lowest_empty_state_percent": {"Cm 5f": 64, "Cm 6d": 19, "Cu 3d": 2, "the rest": 16}}, "structure": {"origin_choice": 2, "cell": {"a": 4.061, "c": 9.384}, "sites": [["Cu", "2a", 0.75, 0.25, 0], ["Cm", "2c", 0.25, 0.25, 0.3769], ["O", "2b", 0.75, 0.25, 0.5], ["Te", "2c", 0.25, 0.25, 0.8194]], "relaxed_in": "r²SCAN", "starting_structure": "a guess, made by putting other elements into another crystal's structure, with its cell estimated from like compounds, by learned potentials and a fit to DFT's volumes"}, "ground_state": {"method": "r²SCAN", "program": "our DFT code", "energy_above_hull_meV_per_atom": 26, "magnetic_order": "antiferromagnetic"}, "run_times": {"this_property": ["Our DFT code, r²SCAN single point with density of states (8 atoms, 108 k-points, 1,176-point k-mesh for the density of states, spin-polarised): 20 s on 16 vCPUs (AMD EPYC)."]}}